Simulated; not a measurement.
{"series": "The slip by 1/6[1 1 -2] on (1 1 1), in the glide set in zinc-blende ZnS, by free carriers", "what_changes": "the free carriers", "about": "These values are gathered from the members' own records, and the series may have further members that aren't given here. A pair of members is compared in the methods that have both. The methods disagree on it if two put it in opposite orders, each by more than any stated margin, and it's otherwise too close to tell if one is within that margin. Signs are counted likewise. A percentage is null where the mean size is within the margin. Agreement between methods doesn't show that they're right.", "quantities": [{"quantity": "the highest energy on the straight path, in mJ/m²", "methods_and_checks": [{"for": ["10×10²⁰ free electrons per cm³", "2×10²⁰ free electrons per cm³", "2×10²⁰ free holes per cm³", "10×10²⁰ free holes per cm³"], "about": "r²SCAN relaxed a member in the DFT code, with plane waves and PAW, and any other functional is a single point on that structure, scaled to its own volume but for HSE06 and TASK. The carriers have a uniform background of opposite charge in place of dopants, in the neutral crystal's lattice. The smearing weakens their binding, and a deep level can draw only on the carriers of this short cell. The energy of slip hasn't been checked against measurements. The effect of strain or of carriers hasn't been checked against measurements."}, {"for": ["none"], "about": "r²SCAN relaxed a member in the DFT code, with plane waves and PAW, and any other functional is a single point on that structure, scaled to its own volume but for HSE06 and TASK. The energy of slip hasn't been checked against measurements."}], "members": [{"member": "10×10²⁰ free electrons per cm³", "r2SCAN": 758.0, "HSE06": 744.0, "PBEsol": 792.0, "LDA": 868.0}, {"member": "2×10²⁰ free electrons per cm³", "r2SCAN": 771.0, "HSE06": 765.0, "PBEsol": 803.0, "LDA": 881.0}, {"member": "none", "r2SCAN": 775.0, "HSE06": 769.0, "PBEsol": 805.0, "LDA": 885.0}, {"member": "2×10²⁰ free holes per cm³", "r2SCAN": 748.0, "HSE06": 735.0, "PBEsol": 778.0, "LDA": 858.0}, {"member": "10×10²⁰ free holes per cm³", "r2SCAN": 707.0, "HSE06": 665.0, "PBEsol": 738.0, "LDA": 818.0}], "agreement": {"margin": 5.0, "all methods": {"on_each_member's_sign": {"agree": 5, "disagree": 0}, "on_each_pair's_order": {"agree": 9, "disagree": 0, "too_close_to_tell": 1}}, "HSE06 against r2SCAN": {"on_each_member's_sign": {"agree": 5, "disagree": 0}, "on_each_pair's_order": {"agree": 9, "disagree": 0, "too_close_to_tell": 1}, "mean_difference": -16.2, "mean_absolute_difference_as_percent_of_the_mean_size": 2.2, "mean_absolute_difference_in_changes_between_members_as_percent_of_their_mean_size": 50.3}, "PBEsol against r2SCAN": {"on_each_member's_sign": {"agree": 5, "disagree": 0}, "on_each_pair's_order": {"agree": 9, "disagree": 0, "too_close_to_tell": 1}, "mean_difference": 31.4, "mean_absolute_difference_as_percent_of_the_mean_size": 4.2, "mean_absolute_difference_in_changes_between_members_as_percent_of_their_mean_size": 6.3}, "LDA against r2SCAN": {"on_each_member's_sign": {"agree": 5, "disagree": 0}, "on_each_pair's_order": {"agree": 9, "disagree": 0, "too_close_to_tell": 1}, "mean_difference": 110.0, "mean_absolute_difference_as_percent_of_the_mean_size": 14.7, "mean_absolute_difference_in_changes_between_members_as_percent_of_their_mean_size": 1.3}}}]}